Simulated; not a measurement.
{"formula": "Pb6(BP4O16)(PO4)", "space_group": "P-4", "property": "orbital make-up of the electronic states", "method": {"name": "r²SCAN, with Löwdin's projections of the states", "program": "our DFT code", "known_error": "In our tests on 61 crystals, our DFT code and VASP agreed within 0.05 eV on a centre and 1 point on a share nine times in ten, but another choice of orbitals often changes a share by 10 to 60% of itself, and typically moves a centre by 0.1 eV, or by 0.3 for an early metal's d and 0.7 for a metal's p."}, "notes": ["Our DFT code projects the states on free atoms' orbitals, made orthogonal by Löwdin's method, and our own script averages over energy, so counts and shares are approximate.", "A shell's centre is the mean energy of the middle 80% of its filled states, over all its element's atoms, and its marks are the means around their 10% and 90% points. Its count includes its share of the bonds, so a formally empty shell has one too.", "What a shell has below the lowest energy that is counted, as in the 2s bands of N, O and F, is left out, so its count can be short.", "Energies are from the valence-band top, and states are counted down to −12 eV, or −17 for Pb 6s. A shell may have gaps between its marks, so its centre is a mean and needn't be a level. Weight in a distant band can pull a mark far out, and the centre too.", "The shares of the highest filled and the lowest empty state are means over any states that are degenerate with them. Those within 0.3 eV can differ, since a flatter band nearby can outweigh that state.", "The rest of the states lies in shells that aren't named, such as most elements' outer s, or in no orbital, as between the atoms.", "These states are calculated without spin–orbit coupling, which would split Pb 6p.", "The remaining notes are on the crystal's structure and ground state.", "The gap in r²SCAN is typically 20 to 30% too narrow, by our tests.", "With spin–orbit coupling a gap in r²SCAN is usually too narrow, so it needn't be nearer the real one than the gap without."], "caution": "The crystal's structure or ground state is in some doubt; see the notes after the results.", "values": {"filled_shells": {"Pb 6s": {"electrons_per_atom": 1.9, "centre_eV": -4.88, "lower_mark_eV": -7.6, "upper_mark_eV": -0.5}, "Pb 6p": {"electrons_per_atom": 0.8, "centre_eV": -3.55, "lower_mark_eV": -6.5, "upper_mark_eV": -1.1}, "B 2p": {"electrons_per_atom": 1.1, "centre_eV": -7.49, "lower_mark_eV": -9.0, "upper_mark_eV": -3.6}, "P 3p": {"electrons_per_atom": 1.1, "centre_eV": -5.1, "lower_mark_eV": -7.7, "upper_mark_eV": -2.7}, "O 2p": {"electrons_per_atom": 5.0, "centre_eV": -2.89, "lower_mark_eV": -6.8, "upper_mark_eV": -0.6}}, "shares_within_0.3_eV_of_the_valence_band_top_percent": {"O 2p": 76, "Pb 6s": 18, "Pb 6p": 3, "P 3p": 1, "the rest": 2}, "shares_within_0.3_eV_of_the_conduction_band_bottom_percent": {"Pb 6p": 80, "O 2p": 8, "P 3p": 1, "the rest": 10}, "shares_of_the_highest_filled_state_percent": {"O 2p": 75, "Pb 6s": 19, "Pb 6p": 3, "P 3p": 1, "the rest": 2}, "shares_of_the_lowest_empty_state_percent": {"Pb 6p": 79, "O 2p": 7, "P 3p": 2, "the rest": 12}}, "structure": {"cell": {"a": 6.992, "c": 9.591}, "sites": [["Pb", "2g", 0, 0.5, 0.4698], ["Pb", "4h", 0.2711, 0.3382, 0.8218], ["B", "1a", 0, 0, 0], ["P", "1d", 0.5, 0.5, 0.5], ["P", "4h", 0.1974, 0.2212, 0.1988], ["O", "4h", 0.007, 0.2777, 0.2653], ["O", "4h", 0.0621, 0.8369, 0.917], ["O", "4h", 0.1283, 0.6629, 0.7006], ["O", "4h", 0.2954, 0.3885, 0.1217], ["O", "4h", 0.3452, 0.5973, 0.4092]], "relaxed_in": "r²SCAN", "starting_structure": "a guess, made by putting other elements into another crystal's structure, and relaxing or resizing it with learned potentials"}, "ground_state": {"method": "r²SCAN", "program": "our DFT code", "energy_above_hull_meV_per_atom": 0, "magnetic_order": "none"}, "notes_on_the_results": {"notes": ["The remaining notes are on the crystal's structure and ground state.", "Learned potentials relaxed some other structures of this formula and put them higher, and DFT didn't calculate them, so one may still be lower."]}, "run_times": {"this_property": ["Our DFT code, r²SCAN single point with density of states (32 atoms, 48 k-points, 384-point k-mesh for the density of states): 97 s on 16 vCPUs (Intel Xeon)."]}}